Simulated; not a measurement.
{"material": "R-3m B₆As(0001) on Pn-3m Cu₂O(111)", "family": "junctions of semiconductors and insulators", "design": {"substrate": "Cu2O", "film": "B6As", "fit": 1}, "method": "One abrupt interface between two stoichiometric slabs in vacuum, at 0 K, with the film strained to the substrate. Indices are on the axes of each space group's standard setting. Each crystal was relaxed beforehand in r²SCAN+rVV10 in VASP. The learned potential PET-MAD ranked its faces and endings, and with D3 chose the arrangement, and but for magnetic metals and some other magnets set the film's thinning and inner displacements and each slab's far face, which DFT holds as they are. r²SCAN+rVV10 in our DFT code (PAW, 480 eV, dipole correction) relaxed up to 6 Å on each side of the interface, and the same atoms of each slab alone, for up to three pairs of endings. The values are those of the pair with the highest work of separation less the cost of its two cuts, which is the potential's less what the bare slabs gain in DFT. Band edges are those of the unstrained bulk crystals in HSE06, plus any spin–orbit shift from r²SCAN in VASP, lined up by the atoms' potentials in each slab's middle, and followed to the interface along any field there.", "check_against_measurements": {"summary": "The valence offsets were compared with published measurements on 103 pairs, whatever face was measured, and the conduction offsets on 40, many of them derived from measured gaps. They were 0.91 and 0.93 eV off (root mean square). Half of the valence offsets were within 0.38 eV, but 19 missed by over 1 eV, and the worst by 3.9 eV. Sorted afterwards, those with a face that is said to be made neutral by a partly filled plane, or with a warning of a field, did no better than predicting no change, and those with a gap of over 6 eV were about 1.2 eV off. The work and the dipole are unchecked. About a fifth of the library was added after this comparison: most of its magnets, ordered alloys and semimetals, every crystal of over 24 atoms, and those with Pr, Nd or a noble gas.", "properties": {"valence offset": {"bar": "missed, with a mean error in a change of 0.92 eV, against a bar of 0.35 and 1.76 for predicting no change", "least_change_taken_as_resolved": "0.95 eV"}, "conduction offset": {"bar": "missed, with a mean error in a change of 0.70 eV, against a bar of 0.35 and 1.42 for predicting no change", "least_change_taken_as_resolved": "0.95 eV"}}}, "warnings": ["Nothing tests how far the two crystals would react in time, or whether this interface could be grown. Other faces, endings or oxygen contents can give very different values."], "caution": "Some of these results are doubtful; see the notes after them.", "substrate": {"formula": "Cu2O", "space_group": "Pn-3m", "lattice_lengths_A": [4.24, 4.24, 4.24], "face": "(111)", "cells_in_the_ending": 1, "outer_planes_before_relaxing": "O, Cu₄ at 0.6 Å, O at 1.2 Å, O at 2.4 Å", "on_the_relaxed_bare_face": "each element's outermost atom lies at a depth of 0.0 Å for O and 0.6 Å for Cu", "hse06_gap_eV": 1.95, "r2scan_rvv10_gap_without_spin_orbit_coupling_eV": 0.79, "spin_orbit_coupling_included": true, "bare_ionisation_energy_eV": 5.73, "bare_electron_affinity_eV": 3.78}, "film": {"formula": "B6As", "space_group": "R-3m", "lattice_lengths_A": [6.13, 6.13, 11.879], "face": "(0001)", "cells_in_the_ending": 1, "outer_planes_before_relaxing": "B₃, As at 0.6 Å, B₃ at 1.1 Å, B₃ at 1.7 Å", "on_the_relaxed_bare_face": "each element's outermost atom lies at a depth of 0.0 Å for B and 0.0 Å for As", "note": "The lattice lengths are the unstrained crystal's, and the bare levels the strained film's.", "hse06_gap_eV": 3.39, "r2scan_rvv10_gap_without_spin_orbit_coupling_eV": 2.84, "spin_orbit_coupling_included": true, "bare_ionisation_energy_eV": 6.82, "bare_electron_affinity_eV": 3.43}, "fit": "1 cell of B₆As(0001) on 1 of Cu₂O(111), with [1-210] along [10-1], in 31.1 Å² and 124 atoms; the film is strained by −2.2% and −2.2% in the plane and +0.9% along its normal", "values": {"valence_offset_eV": -0.22, "conduction_offset_eV": 1.22, "work_of_separation_J_per_m2": 2.96, "shortest_distance_across_A": 1.45, "interface_dipole_eV": 0.87, "alignment": "straddling (type I), with the lower conduction edge in Cu₂O and the higher valence edge in Cu₂O"}, "standard_errors": {}, "definitions": {"valence_offset_eV": "The film's valence edge less the substrate's.", "conduction_offset_eV": "The film's conduction edge less the substrate's.", "work_of_separation_J_per_m2": "The energy to part the interface into two relaxed slabs, with the film still strained.", "shortest_distance_across_A": "The shortest distance between an atom of the substrate and one of the film.", "interface_dipole_eV": "How far joining raises the film's levels against the substrate's, from where a common vacuum level puts them."}, "search": ["the learned potential PET-MAD, with D3's dispersion, relaxed 32 placings, and has a work of separation of 3.39 J/m² for this one", "Cu₂O ends, before relaxing and in one cell of its face, in O, Cu₄ at 0.6 Å, O at 1.2 Å, O at 2.4 Å", "B₆As ends, before relaxing and in one cell of its face, in B₃, As at 0.6 Å, B₃ at 1.1 Å, B₃ at 1.7 Å"], "other_endings": [], "bonding": "shortest distance across 1.45 Å (B–O, the film's atom first); contacts within 1.17 times their covalent radii and 0.7 Å of both atoms' shortest: B–O 3.2 per nm² at 1.45 Å, B–Cu 12.8 per nm² at 2.04–2.51 Å, As–Cu 3.2 per nm² at 2.57 Å", "structure": {"cell_A": [[5.996, 0.0, 0.0], [-2.998, 5.193, 0.0], [0.0, 0.0, 53.76]], "symbols": "O Cu Cu Cu Cu O O Cu Cu Cu Cu O O Cu Cu Cu Cu O O Cu Cu Cu Cu O O Cu Cu Cu Cu O O Cu Cu Cu Cu O O Cu Cu Cu Cu O O Cu Cu Cu Cu O O Cu Cu Cu Cu O B B B As B B B B B B As B B B B B B As B B B B B B As B B B B B B As B B B B B B As B B B B B B As B B B B B B As B B B B B B As B B B B B B As B B B", "substrate_atoms": 54, "positions_from_the_learned_potential_A": [[3.0, 1.24, 6.7], [0.07, 2.38, 7.58], [4.49, 0.47, 7.37], [1.52, 0.44, 7.35], [2.97, 2.92, 7.37], [3.0, 4.71, 7.86], [-0.02, 3.45, 9.15], [3.0, 4.97, 9.69], [1.47, 2.62, 9.82], [-1.5, 2.6, 9.81], [-0.01, 5.18, 9.72], [2.99, 1.71, 10.33], [0.0, 0.0, 11.53], [3.0, 1.73, 12.14], [-1.5, 4.33, 12.14], [1.5, 4.33, 12.14], [-0.0, 1.73, 12.14], [-0.0, 3.46, 12.75], [3.0, 1.73, 13.98], [-0.0, 3.46, 14.59], [4.5, 0.87, 14.59], [1.5, 0.87, 14.59], [3.0, 3.46, 14.59], [0.0, 0.0, 15.2], [0.0, 3.46, 16.42], [0.0, 0.0, 17.04], [1.5, 2.6, 17.04], [-1.5, 2.6, 17.04], [3.0, -0.0, 17.04], [3.0, 1.73, 17.65], [0.0, 0.0, 18.87], [3.0, 1.73, 19.48], [-1.5, 4.33, 19.48], [1.5, 4.33, 19.48], [0.0, 1.73, 19.48], [0.0, 3.46, 20.1], [3.0, 1.73, 21.32], [0.0, 3.46, 21.93], [4.5, 0.87, 21.93], [1.5, 0.87, 21.93], [3.0, 3.46, 21.93], [-3.0, 5.19, 22.49], [-0.05, 3.47, 23.77], [5.9, 0.11, 24.3], [1.48, 2.59, 24.33], [4.41, 2.62, 24.34], [2.94, 0.01, 24.43], [2.95, 1.74, 25.04], [5.72, 0.25, 26.06], [2.89, 2.41, 26.86], [-1.67, 4.41, 26.43], [1.3, 4.4, 26.73], [0.71, 1.47, 27.35], [-0.17, 3.26, 27.28], [5.02, 1.01, 47.05], [3.41, 1.02, 47.04], [1.22, 4.82, 47.05], [-1.78, 4.01, 47.06], [-0.24, 4.91, 46.14], [2.68, 4.9, 46.15], [4.22, 2.23, 46.14], [-0.39, 1.35, 45.49], [2.83, 1.36, 45.49], [1.22, 4.14, 45.49], [1.22, 2.28, 44.97], [3.28, 0.01, 44.42], [5.16, 0.01, 44.43], [4.22, 1.63, 44.43], [-0.85, 4.56, 43.25], [3.28, 4.54, 43.25], [4.23, 2.93, 43.25], [1.22, 2.28, 42.6], [2.88, 3.21, 42.17], [-0.41, 3.25, 42.17], [1.2, 0.38, 42.17], [-0.43, 4.81, 41.5], [2.85, 4.77, 41.5], [4.24, 2.45, 41.5], [4.22, 0.55, 41.03], [3.29, 3.47, 40.42], [-0.84, 3.48, 40.42], [-1.78, 5.09, 40.42], [2.15, 2.83, 39.26], [0.29, 2.81, 39.26], [1.23, 1.21, 39.26], [4.22, 0.55, 38.65], [-0.12, 1.48, 38.18], [2.58, 1.52, 38.17], [1.2, 3.84, 38.17], [2.56, 3.08, 37.51], [-0.15, 3.04, 37.51], [1.24, 0.72, 37.51], [-1.78, 4.01, 37.03], [0.29, 1.74, 36.42], [2.16, 1.75, 36.43], [1.21, 3.36, 36.42], [5.14, 1.09, 35.26], [3.28, 1.08, 35.27], [1.23, 4.67, 35.26], [-1.78, 4.01, 34.66], [-0.12, 4.94, 34.18], [2.58, 4.98, 34.18], [4.19, 2.11, 34.18], [-0.43, 1.35, 33.52], [2.85, 1.31, 33.51], [1.24, 4.18, 33.51], [1.22, 2.28, 33.06], [3.28, 0.0, 32.44], [5.16, 0.02, 32.44], [4.21, 1.63, 32.43], [-0.85, 4.55, 31.28], [3.27, 4.55, 31.26], [4.23, 2.93, 31.26], [1.23, 2.29, 30.7], [2.86, 3.21, 30.18], [-0.39, 3.24, 30.2], [1.2, 0.4, 30.21], [-0.38, 4.85, 29.58], [2.81, 4.81, 29.54], [4.25, 2.41, 29.54], [4.2, 0.55, 28.85], [3.33, 3.48, 28.5], [-0.86, 3.55, 28.51], [-1.79, 5.06, 28.55]], "relaxed_positions_A": [[3.0, 1.24, 6.7], [0.07, 2.38, 7.58], [4.49, 0.47, 7.37], [1.52, 0.44, 7.35], [2.97, 2.92, 7.37], [3.0, 4.71, 7.86], [-0.02, 3.45, 9.15], [3.0, 4.97, 9.69], [1.47, 2.62, 9.82], [-1.5, 2.6, 9.81], [-0.01, 5.18, 9.72], [2.99, 1.71, 10.33], [0.0, 0.0, 11.53], [3.0, 1.73, 12.14], [-1.5, 4.33, 12.14], [1.5, 4.33, 12.14], [0.0, 1.73, 12.14], [0.0, 3.46, 12.75], [3.0, 1.73, 13.98], [0.0, 3.46, 14.59], [4.5, 0.87, 14.59], [1.5, 0.87, 14.59], [3.0, 3.46, 14.59], [0.0, 0.0, 15.2], [0.0, 3.46, 16.42], [0.0, 0.0, 17.04], [1.5, 2.6, 17.04], [-1.5, 2.6, 17.04], [3.0, 0.0, 17.04], [3.0, 1.73, 17.65], [0.0, 0.0, 18.87], [3.0, 1.73, 19.48], [-1.5, 4.33, 19.48], [1.5, 4.33, 19.48], [0.0, 1.73, 19.48], [0.0, 3.46, 20.1], [3.0, 1.73, 21.32], [0.0, 3.46, 21.93], [4.5, 0.87, 21.93], [1.5, 0.87, 21.93], [3.0, 3.46, 21.93], [-3.0, 5.19, 22.48], [-0.04, 3.44, 23.78], [5.9, 0.11, 24.29], [1.48, 2.58, 24.39], [4.41, 2.61, 24.38], [2.96, -0.02, 24.44], [2.95, 1.71, 25.07], [5.75, 0.22, 26.06], [2.9, 2.35, 26.91], [-1.67, 4.36, 26.39], [1.33, 4.33, 26.72], [0.71, 1.47, 27.35], [-0.19, 3.25, 27.28], [5.01, 1.05, 47.07], [3.41, 1.05, 47.07], [1.21, 4.85, 47.07], [-1.78, 4.04, 47.09], [-0.24, 4.94, 46.17], [2.67, 4.93, 46.18], [4.22, 2.27, 46.17], [-0.39, 1.38, 45.52], [2.83, 1.39, 45.51], [1.21, 4.18, 45.52], [1.21, 2.32, 44.99], [3.27, 0.05, 44.45], [5.15, 0.04, 44.45], [4.22, 1.67, 44.45], [-0.85, 4.59, 43.28], [3.27, 4.58, 43.28], [4.22, 2.96, 43.27], [1.22, 2.31, 42.63], [2.87, 3.25, 42.2], [-0.42, 3.28, 42.19], [1.19, 0.42, 42.19], [-0.44, 4.85, 41.53], [2.85, 4.81, 41.53], [4.24, 2.49, 41.53], [4.21, 0.59, 41.05], [3.28, 3.5, 40.44], [-0.85, 3.52, 40.45], [-1.79, 5.12, 40.44], [2.14, 2.86, 39.28], [0.28, 2.85, 39.29], [1.22, 1.24, 39.28], [4.21, 0.58, 38.68], [-0.13, 1.51, 38.2], [2.58, 1.55, 38.2], [1.19, 3.88, 38.2], [2.56, 3.12, 37.54], [-0.15, 3.08, 37.53], [1.24, 0.76, 37.53], [-1.78, 4.05, 37.06], [0.29, 1.77, 36.45], [2.15, 1.78, 36.45], [1.21, 3.39, 36.45], [5.14, 1.13, 35.29], [3.28, 1.11, 35.29], [1.22, 4.7, 35.29], [-1.78, 4.05, 34.68], [-0.13, 4.98, 34.21], [2.58, 5.01, 34.21], [4.19, 2.15, 34.21], [-0.44, 1.38, 33.54], [2.85, 1.34, 33.54], [1.24, 4.22, 33.54], [1.22, 2.32, 33.08], [3.28, 0.04, 32.46], [5.15, 0.05, 32.46], [4.21, 1.66, 32.46], [-0.85, 4.59, 31.29], [3.27, 4.58, 31.29], [4.22, 2.97, 31.29], [1.22, 2.31, 30.71], [2.86, 3.24, 30.21], [-0.4, 3.27, 30.21], [1.2, 0.43, 30.22], [-0.39, 4.88, 29.58], [2.8, 4.83, 29.55], [4.24, 2.43, 29.56], [4.2, 0.59, 28.83], [3.33, 3.51, 28.54], [-0.88, 3.57, 28.52], [-1.79, 5.08, 28.55]], "largest_force_eV_per_A": 0.015}, "notes_on_the_results": {"warnings": ["Alone, the slab of B₆As has states deep in its gap, as a face that isn't fully reconstructed does. Its bare levels, the dipole and the work may therefore be far from a real surface's, and so may the line-up where the crystals hardly bond.", "The joined cell has next to no gap in r²SCAN, so the offsets depend on how the states there are filled."]}, "run_times": ["structure search with the learned potential PET-MAD and D3 (124 atoms): 306 s on 16 vCPUs (AMD EPYC).", "r²SCAN+rVV10 potentials and edges of a bulk crystal in our DFT code, 2 runs (6 to 14 atoms): 6 s each on 16 vCPUs (AMD EPYC).", "HSE06 band edges of a bulk crystal in our DFT code, 2 runs (6 to 14 atoms): 7 to 9 s each on 16 vCPUs (AMD EPYC).", "r²SCAN+rVV10 relaxation of a slab in our DFT code, 3 runs (54 to 124 atoms): 52 to 954 s each on 16 vCPUs (AMD EPYC, Intel Xeon).", "r²SCAN+rVV10 single point of a slab in our DFT code, 3 runs (54 to 124 atoms): 33 to 126 s each on 16 vCPUs (AMD EPYC, Intel Xeon)."]}